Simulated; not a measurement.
{"material": "amorphous Si₇₇Al₂₃ oxynitride with 8% N", "family": "silicate, aluminate and oxynitride glasses", "design": {"Al": 23, "Mg": 0, "Sr": 0, "La": 0, "Y": 0, "Sc": 0, "Ta": 0, "Ti": 0, "nitrogen": 8}, "nominal_atomic_percent": {"Si": 27.38, "Al": 8.18, "O": 59.29, "N": 5.16}, "method": "One small cell of this glass, which a learned potential quenched from the melt. r²SCAN in the DFT code relaxed the atoms without spin, in a cell whose volume the potential had set, and HSE06 was run on the result. A gap lies between a cell's highest filled and lowest empty levels at Γ, so tail and defect states count. The formation energy is from the elements' crystals and O₂ and N₂ molecules, with no correction. The quench is many orders of magnitude faster than any real melt's, and the glass has no hydrogen or pores, so a deposited film may be denser or lighter. This composition may crystallise, unmix or lose nitrogen when it is really melted.", "check_against_measurements": "None of these values has been checked against measurements.", "atoms_in_the_cell": {"Al": 6, "N": 4, "O": 47, "Si": 22}, "shows_crystalline_order": false, "formation_energy_ev_per_atom": -2.773, "r2scan_gap_ev": 4.969, "hse06_gap_ev": 6.017, "relaxation": {"converged": true, "steps": 5, "energy_change_ev": -0.08, "largest_force_left_ev_per_angstrom": 0.046}, "structure_from_the_learned_potential": {"cubic_cell_side_angstrom": 10.387, "positions_angstrom": {"Al": [[5.729, 1.542, 1.243], [2.942, 0.326, 9.958], [8.522, 0.756, 9.794], [3.267, 3.241, 8.672], [7.55, 3.413, 6.505], [2.243, 9.302, 2.111]], "N": [[8.992, 9.671, 0.425], [0.921, 4.189, 5.067], [4.911, 8.971, 4.244], [8.397, 9.894, 8.219]], "O": [[3.592, 3.311, 4.665], [8.633, 4.085, 5.318], [4.175, 5.588, 5.753], [7.886, 3.992, 8.151], [3.872, 8.99, 1.697], [1.563, 2.089, 6.114], [6.893, 1.483, 10.179], [6.925, 9.8, 5.854], [9.528, 8.621, 5.875], [2.28, 9.65, 3.798], [5.588, 3.167, 1.639], [9.712, 6.383, 4.5], [9.92, 8.04, 8.559], [3.482, 6.849, 8.034], [9.446, 2.084, 9.311], [0.726, 10.197, 7.291], [5.825, 0.31, 2.377], [5.422, 7.756, 6.574], [1.75, 2.05, 3.342], [7.34, 7.551, 4.75], [2.051, 0.57, 1.128], [5.932, 3.61, 5.929], [3.177, 0.028, 6.135], [1.144, 5.196, 1.423], [4.97, 2.932, 8.618], [7.868, 1.692, 6.681], [0.046, 3.973, 7.869], [6.21, 5.682, 1.122], [10.196, 0.483, 2.484], [2.705, 6.676, 0.061], [5.862, 0.475, 7.986], [7.67, 7.437, 10.049], [3.73, 5.074, 1.861], [0.421, 2.694, 1.2], [2.559, 1.382, 8.472], [6.305, 8.165, 1.883], [0.783, 8.556, 1.626], [2.577, 4.061, 7.338], [4.535, 1.04, 10.304], [9.549, 4.352, 2.817], [9.392, 4.461, 10.378], [9.067, 8.644, 3.186], [5.543, 4.856, 3.636], [2.736, 3.951, 10.122], [2.92, 7.873, 5.703], [2.981, 9.111, 9.378], [5.133, 7.588, 9.923]], "Si": [[6.156, 8.492, 5.326], [5.593, 1.57, 9.109], [5.294, 4.681, 2.047], [2.596, 5.208, 0.712], [3.569, 7.613, 9.463], [1.137, 3.809, 6.74], [10.261, 4.219, 1.355], [9.751, 4.75, 4.41], [3.989, 6.965, 6.528], [6.31, 7.208, 0.568], [2.043, 2.957, 4.607], [2.027, 0.731, 7.015], [8.942, 7.8, 4.563], [8.709, 8.568, 9.557], [4.86, 4.328, 5.021], [3.317, 9.25, 4.937], [0.98, 1.477, 2.044], [9.802, 9.361, 1.917], [9.217, 3.633, 8.952], [9.83, 9.18, 7.359], [7.256, 0.309, 7.12], [5.228, 9.207, 2.551]]}}, "structure_relaxed_by_dft": {"cubic_cell_side_angstrom": 10.387, "positions_angstrom": {"Al": [[5.752, 1.548, 1.261], [2.956, 0.314, 9.976], [8.539, 0.76, 9.778], [3.291, 3.254, 8.661], [7.54, 3.438, 6.517], [2.231, 9.259, 2.106]], "N": [[8.973, 9.674, 0.419], [0.909, 4.189, 5.087], [4.9, 8.952, 4.224], [8.382, 9.893, 8.215]], "O": [[3.598, 3.307, 4.65], [8.625, 4.128, 5.336], [4.175, 5.597, 5.748], [7.877, 3.998, 8.171], [3.867, 9.013, 1.683], [1.56, 2.094, 6.129], [6.894, 1.476, 10.164], [6.915, 9.816, 5.835], [9.529, 8.617, 5.886], [2.249, 9.596, 3.796], [5.59, 3.173, 1.632], [9.722, 6.398, 4.483], [9.921, 8.049, 8.565], [3.496, 6.837, 8.039], [9.46, 2.087, 9.309], [0.72, 10.193, 7.302], [5.852, 0.304, 2.38], [5.422, 7.77, 6.559], [1.734, 2.073, 3.346], [7.345, 7.558, 4.744], [2.049, 0.558, 1.141], [5.914, 3.617, 5.95], [3.164, 0.03, 6.111], [1.164, 5.192, 1.439], [4.984, 2.909, 8.604], [7.847, 1.708, 6.72], [0.036, 3.976, 7.873], [6.223, 5.682, 1.13], [10.199, 0.483, 2.475], [2.705, 6.674, 0.059], [5.846, 0.439, 7.99], [7.673, 7.422, 10.033], [3.746, 5.087, 1.856], [0.433, 2.693, 1.188], [2.565, 1.363, 8.471], [6.305, 8.174, 1.864], [0.762, 8.547, 1.599], [2.571, 4.063, 7.336], [4.537, 1.038, 10.32], [9.576, 4.339, 2.828], [9.405, 4.467, 0.006], [9.07, 8.659, 3.184], [5.554, 4.855, 3.642], [2.754, 3.948, 10.115], [2.914, 7.876, 5.721], [2.981, 9.102, 9.382], [5.132, 7.582, 9.929]], "Si": [[6.154, 8.495, 5.311], [5.586, 1.546, 9.112], [5.306, 4.689, 2.054], [2.61, 5.205, 0.716], [3.578, 7.601, 9.466], [1.123, 3.803, 6.756], [10.277, 4.219, 1.361], [9.742, 4.764, 4.415], [3.998, 6.971, 6.527], [6.316, 7.197, 0.566], [2.04, 2.973, 4.616], [2.026, 0.721, 7.011], [8.941, 7.807, 4.556], [8.682, 8.575, 9.536], [4.862, 4.332, 5.02], [3.309, 9.232, 4.925], [0.987, 1.482, 2.038], [9.799, 9.368, 1.913], [9.209, 3.645, 8.967], [9.823, 9.181, 7.364], [7.23, 0.316, 7.115], [5.231, 9.21, 2.53]]}}, "run_times": ["a learned potential's quench at 7 K/ps in LAMMPS, 4 melts to a run, 4 runs (397 to 402 atoms): 2,805 to 4,195 s each on 4 vCPUs (AMD EPYC, Intel Xeon).", "a learned potential's quench of 6 small cells in LAMMPS (79 atoms): 268 s on 4 vCPUs (AMD EPYC).", "r²SCAN relaxation, 6 runs (79 to 81 atoms): 24 to 78 s each on 16 vCPUs (Intel Xeon).", "r²SCAN single point, 6 runs (79 to 81 atoms): 7 to 20 s each on 16 vCPUs (Intel Xeon).", "HSE06 single point, 6 runs (79 to 81 atoms): 25 to 47 s each on 16 vCPUs (Intel Xeon)."]}